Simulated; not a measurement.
{"material": "Pnma Sr₃GeO(100) on F-43m GaAs(110)", "family": "junctions of semiconductors and insulators", "design": {"substrate": "GaAs", "film": "Sr3GeO", "fit": 1}, "method": "One abrupt interface between two stoichiometric slabs in vacuum, at 0 K, with the film strained to the substrate. Indices are on the axes of each space group's standard setting. Each crystal was relaxed beforehand in r²SCAN+rVV10 in VASP. The learned potential PET-MAD ranked its faces and endings, and with D3 chose the arrangement, and but for magnetic metals and some other magnets set the film's thinning and inner displacements and each slab's far face, which DFT holds as they are. r²SCAN+rVV10 in our DFT code (PAW, 480 eV, dipole correction) relaxed up to 6 Å on each side of the interface, and the same atoms of each slab alone, for up to three pairs of endings. The values are those of the pair with the highest work of separation less the cost of its two cuts, which is the potential's less what the bare slabs gain in DFT. Band edges are those of the unstrained bulk crystals in HSE06, plus any spin–orbit shift from r²SCAN in VASP, lined up by the atoms' potentials in each slab's middle, and followed to the interface along any field there.", "check_against_measurements": {"summary": "The valence offsets were compared with published measurements on 103 pairs, whatever face was measured, and the conduction offsets on 40, many of them derived from measured gaps. They were 0.91 and 0.93 eV off (root mean square). Half of the valence offsets were within 0.38 eV, but 19 missed by over 1 eV, and the worst by 3.9 eV. Sorted afterwards, those with a face that is said to be made neutral by a partly filled plane, or with a warning of a field, did no better than predicting no change, and those with a gap of over 6 eV were about 1.2 eV off. The work and the dipole are unchecked. About a fifth of the library was added after this comparison: most of its magnets, ordered alloys and semimetals, every crystal of over 24 atoms, and those with Pr, Nd or a noble gas.", "properties": {"valence offset": {"bar": "missed, with a mean error in a change of 0.92 eV, against a bar of 0.35 and 1.76 for predicting no change", "least_change_taken_as_resolved": "0.95 eV"}, "conduction offset": {"bar": "missed, with a mean error in a change of 0.70 eV, against a bar of 0.35 and 1.42 for predicting no change", "least_change_taken_as_resolved": "0.95 eV"}}}, "known_limit": "Our DFT code often warns that a k-mesh, which is shifted off Γ, lacks the crystal's symmetry. For 107 bulk crystals with that warning, the HSE06 gaps were within 0.1 eV of VASP's. Its effect on the slabs is untested.", "warnings": ["Nothing tests how far the two crystals would react in time, or whether this interface could be grown. Other faces, endings or oxygen contents can give very different values."], "caution": "Some of these results are doubtful; see the notes after them.", "substrate": {"formula": "GaAs", "space_group": "F-43m", "lattice_lengths_A": [5.65, 5.65, 5.65], "face": "(110)", "cells_in_the_ending": 1, "outer_planes_before_relaxing": "GaAs, GaAs at 2.0 Å", "on_the_relaxed_bare_face": "each element's outermost atom lies at a depth of 0.0 Å for As and 0.7 Å for Ga", "hse06_gap_eV": 1.31, "r2scan_rvv10_gap_without_spin_orbit_coupling_eV": 1.02, "spin_orbit_coupling_included": true, "bare_ionisation_energy_eV": 5.17, "bare_electron_affinity_eV": 3.86}, "film": {"formula": "Sr3GeO", "space_group": "Pnma", "lattice_lengths_A": [7.117, 10.069, 7.128], "face": "(100)", "cells_in_the_ending": 1, "outer_planes_before_relaxing": "Sr, Sr at 0.3 Å, Sr₂Ge₂O₂ at 2.0 Å (the cut goes through a plane of Sr₂, and leaves it partly filled, with Sr)", "on_the_relaxed_bare_face": "each element's outermost atom lies at a depth of 0.0 Å for Sr, 1.2 Å for O and 1.6 Å for Ge", "note": "The lattice lengths are the unstrained crystal's, and the bare levels the strained film's.", "hse06_gap_eV": 0.66, "r2scan_rvv10_gap_without_spin_orbit_coupling_eV": 0.51, "spin_orbit_coupling_included": true, "bare_ionisation_energy_eV": 1.79, "bare_electron_affinity_eV": 1.14}, "fit": "1 cell of Sr₃GeO(100) on 3 of GaAs(110), with [001] along [1-1-2], in 67.7 Å² and 142 atoms; the film is strained by −2.8% and −2.9% in the plane and +1.9% along its normal", "values": {"valence_offset_eV": 0.78, "conduction_offset_eV": 0.13, "work_of_separation_J_per_m2": 1.13, "shortest_distance_across_A": 2.31, "interface_dipole_eV": -2.6, "alignment": "between types I and II, as the two conduction edges are nearly level"}, "standard_errors": {}, "definitions": {"valence_offset_eV": "The film's valence edge less the substrate's.", "conduction_offset_eV": "The film's conduction edge less the substrate's.", "work_of_separation_J_per_m2": "The energy to part the interface into two relaxed slabs, with the film still strained.", "shortest_distance_across_A": "The shortest distance between an atom of the substrate and one of the film.", "interface_dipole_eV": "How far joining raises the film's levels against the substrate's, from where a common vacuum level puts them."}, "search": ["the learned potential PET-MAD, with D3's dispersion, relaxed 48 placings of 2 pairs of endings, and has a work of separation of 1.10 J/m² for this one", "GaAs ends, before relaxing and in one cell of its face, in GaAs, GaAs at 2.0 Å", "Sr₃GeO ends, before relaxing and in one cell of its face, in Sr, Sr at 0.3 Å, Sr₂Ge₂O₂ at 2.0 Å (the cut goes through a plane of Sr₂, and leaves it partly filled, with Sr)"], "other_endings": ["in the same DFT with Sr₃GeO ending in Sr₂, Sr₂Ge₂O₂ at 1.6 Å, which ranks 0.28 J/m² behind: valence offset +0.79 eV, conduction offset +0.14 eV, dipole −2.53 eV and work of separation 0.79 J/m², with a bare ionisation energy of 1.85 eV for Sr₃GeO and Sr–As nearest across (its joined cell's furthest atom, of Sr, moved 0.90 Å; less sure, for charge in r²SCAN's own bands)"], "bonding": "shortest distance across 2.31 Å (Ge–Ga, the film's atom first); contacts within 1.17 times their covalent radii and 0.7 Å of both atoms' shortest: Ge–Ga 3.0 per nm² at 2.31–2.64 Å, Sr–As 11.8 per nm² at 3.03–3.60 Å, Sr–Ga 5.9 per nm² at 3.10–3.39 Å", "structure": {"cell_A": [[3.995, 5.65, 0.0], [-7.99, 5.65, 0.0], [0.0, 0.0, 61.44]], "symbols": "Ga As Ga As Ga As Ga As Ga As Ga As Ga As Ga As Ga As Ga As Ga As Ga As Ga As Ga As Ga As Ga As Ga As Ga As Ga As Ga As Ga As Ga As Ga As Ga As Ga As Ga As Ga As Ga As Ga As Ga As Ga As Ga As Ga As Ga As Ga As Ga As Sr Sr Ge Sr O O Sr Ge Sr Sr Sr Sr Ge Sr O O Sr Ge Sr Sr Sr Sr Ge Sr O O Sr Ge Sr Sr Sr Sr Ge Sr O O Sr Ge Sr Sr Sr Sr Ge Sr O O Sr Ge Sr Sr Sr Sr Ge Sr O O Sr Ge Sr Sr Sr Sr Ge Sr O O Sr Ge Sr Sr", "substrate_atoms": 72, "positions_from_the_learned_potential_A": [[-2.0, 8.07, 7.29], [-4.0, 6.88, 6.62], [-4.0, 5.66, 8.78], [-6.0, 4.25, 8.88], [-2.0, 8.46, 10.88], [-4.0, 7.04, 10.84], [-3.99, 5.65, 12.86], [-5.99, 4.24, 12.86], [-2.0, 8.47, 14.85], [-3.99, 7.06, 14.85], [-3.99, 5.65, 16.85], [-5.99, 4.24, 16.85], [-2.0, 8.47, 18.85], [-3.99, 7.06, 18.85], [-3.99, 5.65, 20.85], [-5.99, 4.24, 20.85], [-2.0, 8.47, 22.84], [-3.99, 7.06, 22.84], [-3.99, 5.66, 24.84], [-6.0, 4.27, 24.8], [-2.14, 8.46, 26.71], [-3.98, 6.92, 26.88], [-4.28, 3.99, 30.13], [-2.33, 9.33, 28.96], [-6.0, 8.07, 7.29], [-0.01, 1.23, 6.62], [-0.0, 0.01, 8.78], [1.99, 4.25, 8.88], [-5.99, 8.46, 10.88], [-0.0, 1.39, 10.84], [-7.99, 5.65, 12.86], [2.0, 4.24, 12.86], [2.0, 2.82, 14.85], [0.0, 1.41, 14.85], [0.0, 0.0, 16.85], [2.0, 4.24, 16.85], [2.0, 2.82, 18.85], [0.0, 1.41, 18.85], [-7.99, 5.65, 20.85], [2.0, 4.24, 20.85], [2.0, 2.82, 22.84], [0.0, 1.41, 22.84], [0.0, 0.04, 24.92], [2.0, 4.27, 24.8], [-5.91, 8.41, 26.68], [0.07, 1.34, 27.07], [-3.94, 11.12, 29.33], [1.96, 4.16, 28.77], [-2.0, 2.42, 7.29], [-0.01, 6.88, 6.62], [-0.0, 5.66, 8.78], [-2.0, 4.25, 8.88], [-2.0, 2.81, 10.88], [-0.0, 7.04, 10.84], [0.0, 5.65, 12.86], [-2.0, 4.24, 12.86], [-2.0, 2.82, 14.85], [0.0, 7.06, 14.85], [0.0, 5.65, 16.85], [-2.0, 4.24, 16.85], [-2.0, 2.82, 18.85], [0.0, 7.06, 18.85], [0.0, 5.65, 20.85], [-2.0, 4.24, 20.85], [-2.0, 2.82, 22.84], [0.0, 7.06, 22.84], [-0.01, 5.65, 24.82], [-2.0, 4.21, 24.87], [-1.9, 2.82, 26.91], [-0.03, 7.15, 26.8], [-0.13, 5.15, 28.1], [-1.98, 4.05, 29.11], [-2.44, 10.1, 54.82], [-1.39, 3.13, 54.77], [0.14, 0.95, 53.21], [-1.85, 6.67, 53.76], [-0.14, 4.86, 53.54], [-3.67, 8.32, 53.61], [2.01, 3.57, 53.72], [-3.92, 3.73, 53.19], [1.25, 6.49, 51.89], [-3.12, 9.49, 51.57], [-1.01, 3.97, 51.41], [-4.75, 6.5, 51.65], [2.05, 3.78, 49.96], [-4.13, 3.44, 49.88], [-1.98, 2.29, 49.82], [-5.93, 5.14, 49.81], [0.25, 1.2, 49.8], [-2.02, 6.52, 49.69], [1.17, 6.24, 48.2], [-3.29, 9.4, 48.2], [-1.3, 3.75, 47.84], [-4.82, 6.24, 47.84], [0.02, 0.86, 46.36], [-1.74, 6.87, 46.28], [0.04, 5.14, 46.21], [-3.95, 7.96, 46.21], [1.82, 3.41, 46.14], [-3.93, 3.77, 46.05], [1.38, 6.53, 44.58], [-3.09, 9.68, 44.57], [-1.09, 4.03, 44.22], [-4.61, 6.52, 44.22], [2.07, 3.76, 42.74], [-4.18, 3.41, 42.65], [-1.96, 2.31, 42.58], [-5.95, 5.14, 42.58], [0.26, 1.22, 42.52], [-1.98, 6.51, 42.42], [1.17, 6.24, 40.95], [-3.29, 9.4, 40.95], [-1.3, 3.75, 40.59], [-4.82, 6.24, 40.59], [0.02, 0.86, 39.11], [-1.74, 6.87, 39.02], [0.04, 5.14, 38.96], [-3.95, 7.96, 38.96], [1.82, 3.41, 38.89], [-3.93, 3.77, 38.8], [1.38, 6.53, 37.32], [-3.09, 9.68, 37.32], [-1.09, 4.03, 36.97], [-4.61, 6.52, 36.96], [2.07, 3.74, 35.42], [-4.13, 3.48, 35.52], [-1.91, 2.35, 35.36], [-5.96, 5.12, 35.36], [0.21, 1.1, 35.1], [-1.97, 6.55, 35.35], [0.92, 6.4, 33.85], [-3.08, 9.19, 33.53], [-1.15, 3.84, 33.27], [-4.8, 6.22, 33.39], [0.17, 0.76, 31.82], [-1.9, 6.69, 31.11], [0.13, 5.41, 31.85], [-4.07, 7.75, 31.75], [1.94, 3.72, 31.84], [-4.04, 3.41, 32.35], [1.53, 6.94, 30.36], [-5.15, 6.98, 29.67]], "relaxed_positions_A": [[-2.0, 8.07, 7.29], [-4.0, 6.88, 6.62], [-4.0, 5.66, 8.78], [-6.0, 4.25, 8.88], [-2.0, 8.46, 10.88], [-4.0, 7.04, 10.84], [-3.99, 5.65, 12.86], [-5.99, 4.24, 12.86], [-2.0, 8.47, 14.85], [-3.99, 7.06, 14.85], [-3.99, 5.65, 16.85], [-5.99, 4.24, 16.85], [-2.0, 8.47, 18.85], [-3.99, 7.06, 18.85], [-3.99, 5.65, 20.85], [-5.99, 4.24, 20.85], [-2.0, 8.47, 22.84], [-3.99, 7.06, 22.84], [-4.0, 5.66, 24.84], [-5.99, 4.26, 24.8], [-2.12, 8.48, 26.74], [-3.97, 6.91, 26.88], [-4.26, 4.09, 30.16], [-2.32, 9.31, 29.0], [-6.0, 8.07, 7.29], [-0.01, 1.23, 6.62], [-0.0, 0.01, 8.78], [1.99, 4.25, 8.88], [-5.99, 8.46, 10.88], [-0.0, 1.39, 10.84], [-7.99, 5.65, 12.86], [2.0, 4.24, 12.86], [2.0, 2.82, 14.85], [0.0, 1.41, 14.85], [0.0, 0.0, 16.85], [2.0, 4.24, 16.85], [2.0, 2.82, 18.85], [0.0, 1.41, 18.85], [-7.99, 5.65, 20.85], [2.0, 4.24, 20.85], [2.0, 2.82, 22.84], [0.0, 1.41, 22.84], [0.02, 0.05, 24.92], [2.01, 4.27, 24.8], [-5.9, 8.41, 26.68], [0.09, 1.32, 27.06], [-3.94, 11.11, 29.38], [1.97, 4.16, 28.76], [-2.0, 2.42, 7.29], [-0.01, 6.88, 6.62], [-0.0, 5.66, 8.78], [-2.0, 4.25, 8.88], [-2.0, 2.81, 10.88], [-0.0, 7.04, 10.84], [0.0, 5.65, 12.86], [-2.0, 4.24, 12.86], [-2.0, 2.82, 14.85], [0.0, 7.06, 14.85], [0.0, 5.65, 16.85], [-2.0, 4.24, 16.85], [-2.0, 2.82, 18.85], [0.0, 7.06, 18.85], [0.0, 5.65, 20.85], [-2.0, 4.24, 20.85], [-2.0, 2.82, 22.84], [0.0, 7.06, 22.84], [-0.0, 5.63, 24.81], [-2.0, 4.21, 24.86], [-1.88, 2.81, 26.89], [-0.02, 7.15, 26.81], [-0.13, 5.18, 28.16], [-1.99, 4.05, 29.08], [-2.46, 10.09, 54.84], [-1.42, 3.12, 54.79], [0.11, 0.94, 53.23], [-1.87, 6.66, 53.78], [-0.17, 4.85, 53.57], [-3.69, 8.31, 53.63], [1.98, 3.56, 53.74], [-3.95, 3.72, 53.21], [1.23, 6.48, 51.91], [-3.15, 9.48, 51.59], [-1.03, 3.96, 51.43], [-4.78, 6.49, 51.68], [2.02, 3.77, 49.99], [-4.16, 3.43, 49.9], [-2.0, 2.27, 49.84], [-5.96, 5.13, 49.83], [0.23, 1.19, 49.83], [-2.04, 6.51, 49.71], [1.15, 6.23, 48.22], [-3.32, 9.39, 48.22], [-1.32, 3.74, 47.87], [-4.85, 6.23, 47.86], [-0.01, 0.85, 46.39], [-1.76, 6.85, 46.3], [0.02, 5.12, 46.23], [-3.98, 7.95, 46.23], [1.79, 3.39, 46.16], [-3.96, 3.75, 46.07], [1.35, 6.52, 44.6], [-3.11, 9.67, 44.59], [-1.11, 4.02, 44.24], [-4.64, 6.51, 44.24], [2.04, 3.75, 42.76], [-4.2, 3.39, 42.67], [-1.98, 2.3, 42.6], [-5.98, 5.12, 42.6], [0.24, 1.2, 42.54], [-2.01, 6.49, 42.44], [1.15, 6.23, 40.97], [-3.32, 9.39, 40.97], [-1.32, 3.74, 40.61], [-4.85, 6.23, 40.61], [-0.01, 0.85, 39.13], [-1.76, 6.85, 39.04], [0.02, 5.12, 38.98], [-3.98, 7.95, 38.98], [1.79, 3.39, 38.91], [-3.96, 3.75, 38.82], [1.35, 6.52, 37.34], [-3.11, 9.67, 37.34], [-1.11, 4.02, 36.99], [-4.64, 6.51, 36.99], [2.04, 3.73, 35.38], [-4.17, 3.47, 35.52], [-1.92, 2.34, 35.4], [-5.98, 5.12, 35.39], [0.19, 1.1, 35.2], [-1.99, 6.52, 35.31], [0.96, 6.42, 33.84], [-3.11, 9.24, 33.52], [-1.14, 3.87, 33.34], [-4.83, 6.27, 33.42], [0.16, 0.77, 31.83], [-1.93, 6.7, 31.17], [0.12, 5.44, 31.86], [-4.11, 7.77, 31.77], [1.9, 3.71, 31.83], [-4.04, 3.43, 32.36], [1.53, 6.96, 30.36], [-5.16, 7.0, 29.67]], "largest_force_eV_per_A": 0.017}, "notes_on_the_results": {"warnings": ["Sr₃GeO's bare levels, and so the dipole, are those of its partly filled plane, and may be far from a real surface's. So may the line-up, where the crystals hardly bond.", "The joined cell has rearranged, moving an atom of Ga in GaAs by 2.1 Å, and another search could end elsewhere.", "Alone, the slab of Sr₃GeO has rearranged, moving an atom of Sr by 1.2 Å. Its bare levels are that slab's, and the work is measured against it."]}, "run_times": ["structure search with the learned potential PET-MAD and D3 (142 atoms): 334 s on 16 vCPUs (AMD EPYC).", "r²SCAN+rVV10 potentials and edges of a bulk crystal in our DFT code, 2 runs (2 to 20 atoms): 9 s each on 16 vCPUs (AMD EPYC, Intel Xeon).", "HSE06 band edges of a bulk crystal in our DFT code (2 atoms): 11 s on 16 vCPUs (Intel Xeon).", "HSE06 band edges of a bulk crystal in our DFT code (20 atoms): 9 s on 60 vCPUs (AMD EPYC).", "r²SCAN+rVV10 relaxation of a slab in our DFT code, 3 runs (72 to 142 atoms): 49 to 573 s each on 16 vCPUs (AMD EPYC, Intel Xeon).", "r²SCAN+rVV10 single point of a slab in our DFT code, 3 runs (70 to 142 atoms): 155 to 1,228 s each on 16 vCPUs (AMD EPYC).", "r²SCAN+rVV10 single point of a slab in our DFT code, 2 runs (72 to 142 atoms): 60 to 280 s each on 16 vCPUs (AMD EPYC).", "r²SCAN+rVV10 relaxation of a slab in our DFT code, 2 runs (70 atoms): 231 to 251 s each on 16 vCPUs (AMD EPYC)."]}